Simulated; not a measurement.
{"title": "Ordered monolayers of R–SH (R = 1H,1H,2H,2H-perfluorodecyl) on bare Pt(111)", "method": "Plane-wave PAW DFT in VASP 6.6.1, at 0 K with no vibrations. rev-vdW-DF2 relaxed the structures, and r²SCAN+rVV10, optB88-vdW and BEEF-vdW are single points on those. The three vdW-DFs use VASP's recommended PAW datasets at 500 eV, and r²SCAN+rVV10 harder ones at 600 eV. The single points have real-space projectors, a dipole correction and on a metal a finer mesh of k-points than the relaxations. Smearing is Gaussian, of 0.15 eV on a metal and otherwise 0.03, and energies are extrapolated to none. At each density, rigid molecules with extended chains were packed from random starts, the learned potential PET-MAD-S with D3 relaxed and varied the best of those, and DFT relaxed the lowest few. The free molecule is the lowest of up to four conformers, with its chain extended.", "known_errors": "This kind of calculation missed our marks against measured monolayers, each of which was compared at its measured density, or else at the one with the lowest energy per molecule. For 33 layers the change of work function was off by 0.5 to 0.6 eV (69 to 87%, by the functional), mostly too negative, which is about as poor as guessing one value. Only 8 of those were measured from a clean face, and there rev-vdW-DF2 was off by 0.4 eV (56%). The tilts of 22 were off by 23° (109%), mostly too large. The thicknesses of 13 were off by 18%, and the densities of 18 by 19%, both mostly too small. The energies are unchecked. A second, harder search of 55 random layers found a packing over 0.1 eV lower for 3 of them, by up to 0.3 eV (16%). It moved their changes of work function, which depend strongly on the packing, by about 0.14 eV (12%) on average, and by up to 1.6 eV. Finer k-points moved 16 layers' energies by at most 0.02 eV (0.3% on average). The layer is a perfect crystal with at most three molecules in its cell, on a flat face. So small a cell can space the heads unevenly, which overstates a layer's crowding. A real layer has disordered chains, domains and pinholes, and may rebuild the face, as thiolates do on Cu, Ag and Au by binding adatoms. The search started from the stated form of the head, with acidic protons free to move, so another form may be lower. No barrier to forming the layer, or to its falling apart, was calculated. The energies leave out the entropy that a gas loses on binding, and any solvent, so they don't by themselves say which density forms. ", "face": {"name": "bare Pt(111)", "made": "The slab was cut from the bulk crystal, with 4 atomic layers. The lowest 2 are held at the bulk's places. It keeps the lattice constants of r²SCAN+rVV10, and was relaxed again in each layer's own cell."}, "molecule": {"formula": "C₁₀H₅F₁₇S", "smiles": "SCCC(F)(F)C(F)(F)C(F)(F)C(F)(F)C(F)(F)C(F)(F)C(F)(F)C(F)(F)F", "R": "1H,1H,2H,2H-perfluorodecyl"}, "equation": "R–SH → RS* + ½ H₂", "notation": "* marks what is on the face, and a negative energy is downhill from the clean face and the gas. A tilt is from the face's normal, and the thickness runs from the clean face's highest atom to each molecule's highest, both other than H, and is averaged over the cell's molecules. The change of work function is that of the vacuum level over the face, against that under the slab.", "layers": [{"molecules_per_nm²": 3.75, "area_per_molecule_Å²": 26.7, "molecules_in_the_cell": 1, "k_points": "9×9", "energy_of_the_equation_per_molecule_eV": {"rev-vdW-DF2": -2.14, "r²SCAN+rVV10": -2.46, "optB88-vdW": -2.5, "BEEF-vdW": -1.9}, "energy_per_area_in_rev-vdW-DF2_eV_per_nm²": -8.0, "change_of_work_function_eV": {"rev-vdW-DF2": -0.47, "r²SCAN+rVV10": -0.44, "optB88-vdW": -0.42, "BEEF-vdW": -0.29}, "work_function_of_the_clean_slab_eV": {"rev-vdW-DF2": 5.97, "r²SCAN+rVV10": 5.83, "optB88-vdW": 5.98, "BEEF-vdW": 5.91}, "tilt_of_each_tail_degrees": [10], "thickness_Å": 15.5, "gauche_bonds_within_the_cell's_tails": 0, "each_molecule's_bonds_to_the_face_Å": ["S–Pt 2.31, S–Pt 2.32, S–Pt 2.90"], "packings_relaxed_with_the_potential": 56, "DFT's_other_packings_above_it_eV_per_molecule": [0.02, 0.07]}, {"molecules_per_nm²": 3.0, "area_per_molecule_Å²": 33.4, "molecules_in_the_cell": 1, "k_points": "6×9", "energy_of_the_equation_per_molecule_eV": {"rev-vdW-DF2": -2.16, "r²SCAN+rVV10": -2.59, "optB88-vdW": -2.59, "BEEF-vdW": -1.78}, "energy_per_area_in_rev-vdW-DF2_eV_per_nm²": -6.5, "change_of_work_function_eV": {"rev-vdW-DF2": -0.3, "r²SCAN+rVV10": -0.28, "optB88-vdW": -0.27, "BEEF-vdW": -0.15}, "work_function_of_the_clean_slab_eV": {"rev-vdW-DF2": 5.98, "r²SCAN+rVV10": 5.84, "optB88-vdW": 5.99, "BEEF-vdW": 5.92}, "tilt_of_each_tail_degrees": [47], "thickness_Å": 12.0, "gauche_bonds_within_the_cell's_tails": 0, "each_molecule's_bonds_to_the_face_Å": ["S–Pt 2.31, S–Pt 2.31"], "packings_relaxed_with_the_potential": 75, "DFT's_other_packings_above_it_eV_per_molecule": [0.1, 0.14]}, {"molecules_per_nm²": 2.5, "area_per_molecule_Å²": 40.0, "molecules_in_the_cell": 1, "k_points": "6×8", "energy_of_the_equation_per_molecule_eV": {"rev-vdW-DF2": -2.34, "r²SCAN+rVV10": -2.72, "optB88-vdW": -2.73, "BEEF-vdW": -1.99}, "energy_per_area_in_rev-vdW-DF2_eV_per_nm²": -5.8, "change_of_work_function_eV": {"rev-vdW-DF2": -0.75, "r²SCAN+rVV10": -0.72, "optB88-vdW": -0.72, "BEEF-vdW": -0.62}, "work_function_of_the_clean_slab_eV": {"rev-vdW-DF2": 5.99, "r²SCAN+rVV10": 5.84, "optB88-vdW": 6.0, "BEEF-vdW": 5.92}, "tilt_of_each_tail_degrees": [54], "thickness_Å": 10.8, "gauche_bonds_within_the_cell's_tails": 0, "each_molecule's_bonds_to_the_face_Å": ["S–Pt 2.31, S–Pt 2.32"], "packings_relaxed_with_the_potential": 74, "DFT's_other_packings_above_it_eV_per_molecule": [0.02, 0.07]}], "between_the_densities": {"molecules_per_nm²_with_the_lowest_energy_per_molecule": {"rev-vdW-DF2": 2.5, "r²SCAN+rVV10": 2.5, "optB88-vdW": 2.5, "BEEF-vdW": 2.5}, "one_density_is_within_0.05_eV_of_the_lowest_in_every_method": true, "energy_of_each_added_molecule_eV": {"from 2.50 to 3.00 per nm²": {"rev-vdW-DF2": -1.3, "r²SCAN+rVV10": -2.0, "optB88-vdW": -1.9, "BEEF-vdW": -0.7}, "from 3.00 to 3.75 per nm²": {"rev-vdW-DF2": -2.0, "r²SCAN+rVV10": -1.9, "optB88-vdW": -2.2, "BEEF-vdW": -2.4}}, "note": "An added molecule's energy is a small difference between two layers, which magnifies their errors several times."}, "structure_of_one_layer": {"molecules_per_nm²": 3.0, "cell_Å": [[-6.939, 2.404, 0.0], [0.0, -4.807, 0.0], [0.0, 0.0, 42.0]], "atoms_Å": ["Pt -1.39 -0.80 1.00 held", "Pt 0.00 -1.60 3.27 held", "Pt -5.58 0.01 5.53", "Pt -4.18 -0.75 7.72", "Pt -2.78 -3.21 1.00 held", "Pt -1.39 -4.01 3.27 held", "Pt 0.02 -0.02 5.59", "Pt -5.62 1.66 7.98", "Pt -5.55 1.60 1.00 held", "Pt -4.16 0.80 3.27 held", "Pt -2.76 0.01 5.53", "Pt -1.40 -0.75 7.86", "Pt 0.00 -3.21 1.00 held", "Pt -5.55 -1.60 3.27 held", "Pt -4.17 -2.41 5.54", "Pt -2.74 -3.14 7.95", "Pt -4.16 -0.80 1.00 held", "Pt -2.78 -1.60 3.27 held", "Pt -1.42 -2.42 5.58", "Pt -0.02 -3.15 7.87", "S -4.16 1.82 9.76", "C -4.02 0.39 10.91", "C -2.55 0.09 11.20", "C -2.36 -0.58 12.54", "F -3.04 -1.79 12.58", "F -2.89 0.20 13.54", "C -0.86 -0.87 12.88", "F -0.12 0.23 12.53", "F -0.44 -1.91 12.09", "C -0.59 -1.20 14.39", "F -0.88 -0.09 15.13", "F -1.43 -2.21 14.75", "C 0.89 -1.62 14.74", "F 1.73 -0.66 14.26", "F 1.16 -2.80 14.10", "C 1.16 -1.82 16.28", "F 0.92 -0.63 16.92", "F 0.28 -2.75 16.74", "C 2.62 -2.27 16.64", "F 2.88 -3.44 15.99", "F 3.49 -1.31 16.21", "C 2.86 -2.49 18.17", "F 2.04 -3.48 18.62", "F 2.59 -1.35 18.86", "C 4.33 -2.90 18.54", "F 5.20 -1.90 18.28", "F 4.37 -3.18 19.86", "F 4.72 -4.00 17.86", "H -4.56 -0.48 10.51", "H -4.54 0.75 11.82", "H -1.96 1.03 11.22", "H -2.11 -0.54 10.40"]}, "run_times": ["rev-vdW-DF2 relaxation of a molecule in VASP, with the learned potential PET-MAD-S choosing the steps, 2 runs (33 atoms): 560 to 885 s each on 32 vCPUs (AMD EPYC).", "single points of a molecule in VASP, in rev-vdW-DF2, optB88-vdW, BEEF-vdW (33 atoms): 979 s on 32 vCPUs (AMD EPYC).", "single points of a molecule in VASP, in r²SCAN+rVV10 (33 atoms): 434 s on 32 vCPUs (AMD EPYC).", "rev-vdW-DF2 relaxation of a molecule in VASP, with the learned potential PET-MAD-S choosing the steps (2 atoms): 160 s on 8 vCPUs (AMD EPYC).", "single points of a molecule in VASP, in rev-vdW-DF2, optB88-vdW, BEEF-vdW (2 atoms): 206 s on 8 vCPUs (AMD EPYC).", "single points of a molecule in VASP, in r²SCAN+rVV10 (2 atoms): 183 s on 8 vCPUs (AMD EPYC).", "search over packings with the learned potential PET-MAD-S and D3, 3 runs (48 to 56 atoms): 239 to 469 s each on 16 vCPUs (AMD EPYC, Intel Xeon).", "rev-vdW-DF2 relaxation in VASP, with the learned potential PET-MAD-S choosing the steps, 10 runs (16 to 48 atoms): 789 to 2,782 s each on 16 vCPUs (AMD EPYC).", "single points in VASP, in rev-vdW-DF2, optB88-vdW, BEEF-vdW, 6 runs (16 to 48 atoms): 1,531 to 4,381 s each on 16 vCPUs (AMD EPYC).", "single points in VASP, in r²SCAN+rVV10, 6 runs (16 to 56 atoms): 3,025 to 6,679 s each on 32 vCPUs (AMD EPYC, Intel Xeon).", "single points in VASP, in rev-vdW-DF2, with spin (48 atoms): 1,560 s on 16 vCPUs (AMD EPYC).", "rev-vdW-DF2 relaxation in VASP, with the learned potential PET-MAD-S choosing the steps, 6 runs (52 to 56 atoms): 995 to 2,143 s each on 32 vCPUs (AMD EPYC).", "single points in VASP, in rev-vdW-DF2, optB88-vdW, BEEF-vdW, 2 runs (52 to 56 atoms): 2,537 to 2,958 s each on 32 vCPUs (AMD EPYC).", "single points in VASP, in rev-vdW-DF2, with spin, 2 runs (52 to 56 atoms): 818 to 1,004 s each on 32 vCPUs (AMD EPYC, Intel Xeon)."]}